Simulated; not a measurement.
{"material": "amorphous Si₇₉Y₁₁Sr₁₀ oxide", "family": "silicate, aluminate and oxynitride glasses", "design": {"Al": 0, "Mg": 0, "Sr": 10, "La": 0, "Y": 11, "Sc": 0, "Ta": 0, "Ti": 0, "nitrogen": 0}, "nominal_atomic_percent": {"Si": 27.77, "Y": 3.87, "Sr": 3.52, "O": 64.85}, "method": "One small cell of this glass, which a learned potential quenched from the melt. r²SCAN in the DFT code relaxed the atoms without spin, in a cell whose volume the potential had set, and HSE06 was run on the result. A gap lies between a cell's highest filled and lowest empty levels at Γ, so tail and defect states count. The formation energy is from the elements' crystals and O₂ and N₂ molecules, with no correction. The quench is many orders of magnitude faster than any real melt's, and the glass has no hydrogen or pores, so a deposited film may be denser or lighter. This composition may crystallise or unmix when it is really melted.", "check_against_measurements": "None of these values has been checked against measurements.", "atoms_in_the_cell": {"O": 52, "Si": 22, "Sr": 2, "Y": 4}, "shows_crystalline_order": false, "formation_energy_ev_per_atom": -3.049, "r2scan_gap_ev": 4.846, "hse06_gap_ev": 5.91, "relaxation": {"converged": true, "steps": 8, "energy_change_ev": -0.133, "largest_force_left_ev_per_angstrom": 0.061}, "structure_from_the_learned_potential": {"cubic_cell_side_angstrom": 10.622, "positions_angstrom": {"O": [[7.862, 2.584, 4.286], [0.74, 3.425, 1.699], [1.844, 2.022, 3.654], [7.394, 3.522, 6.745], [3.649, 5.57, 1.48], [8.226, 7.694, 3.423], [1.241, 0.798, 1.331], [9.448, 9.014, 5.742], [4.156, 2.925, 5.444], [0.519, 9.173, 7.667], [9.81, 6.82, 7.391], [9.432, 1.616, 0.448], [2.876, 7.958, 0.478], [7.972, 5.174, 3.851], [1.264, 3.804, 7.769], [5.432, 6.101, 10.308], [5.725, 3.973, 3.183], [4.146, 1.095, 10.35], [8.373, 10.353, 3.899], [3.228, 4.997, 9.437], [5.855, 9.188, 7.482], [4.982, 3.602, 0.192], [2.491, 10.098, 3.854], [7.966, 3.292, 1.899], [6.863, 6.771, 8.014], [8.507, 0.942, 6.164], [5.06, 0.474, 5.919], [1.711, 7.761, 4.753], [2.375, 0.118, 8.774], [9.549, 9.958, 1.575], [0.139, 0.451, 4.798], [2.195, 5.225, 4.296], [9.38, 5.988, 1.685], [9.846, 3.139, 6.231], [2.455, 0.979, 5.997], [3.729, 7.888, 3.008], [3.991, 1.959, 7.886], [10.273, 6.235, 4.183], [5.81, 1.352, 1.556], [0.703, 5.108, 10.051], [6.498, 8.982, 4.956], [6.632, 9.544, 2.289], [0.211, 1.248, 7.861], [3.317, 2.481, 1.794], [9.526, 3.425, 8.797], [8.511, 8.983, 8.086], [4.013, 8.714, 5.564], [1.434, 6.802, 2.342], [2.172, 2.662, 9.786], [8.099, 5.615, 9.894], [6.785, 8.222, 9.89], [0.153, 10.134, 9.944]], "Si": [[6.83, 6.543, 9.712], [10.553, 2.838, 7.696], [3.126, 1.496, 9.145], [9.785, 8.392, 7.192], [8.969, 6.274, 3.2], [1.217, 6.415, 3.96], [1.671, 2.203, 2.013], [3.952, 1.622, 6.292], [0.798, 10.515, 8.511], [4.654, 2.175, 0.87], [2.953, 7.065, 1.782], [2.996, 8.617, 4.315], [1.787, 4.219, 9.283], [10.399, 0.343, 0.686], [7.027, 8.431, 8.247], [9.315, 10.517, 5.211], [4.282, 5.047, 0.038], [7.385, 9.033, 3.587], [1.707, 0.701, 4.6], [5.363, 9.525, 5.951], [8.303, 2.554, 5.87], [7.302, 3.813, 3.282]], "Sr": [[0.124, 7.473, 0.252], [4.893, 9.444, 0.7]], "Y": [[8.557, 5.082, 7.686], [7.889, 0.963, 2.021], [3.683, 3.878, 3.696], [9.592, 3.977, 0.5]]}}, "structure_relaxed_by_dft": {"cubic_cell_side_angstrom": 10.622, "positions_angstrom": {"O": [[7.871, 2.556, 4.241], [0.757, 3.412, 1.718], [1.868, 2.002, 3.654], [7.358, 3.476, 6.695], [3.619, 5.591, 1.489], [8.184, 7.673, 3.402], [1.26, 0.779, 1.33], [9.458, 8.993, 5.709], [4.221, 2.913, 5.446], [0.507, 9.188, 7.645], [9.808, 6.808, 7.321], [9.465, 1.613, 0.521], [2.882, 8.006, 0.537], [7.986, 5.144, 3.851], [1.264, 3.833, 7.755], [5.401, 6.128, 10.316], [5.72, 3.982, 3.181], [4.129, 1.117, 10.341], [8.406, 10.335, 3.869], [3.211, 5.018, 9.436], [5.859, 9.195, 7.5], [4.968, 3.628, 0.212], [2.525, 10.074, 3.873], [7.938, 3.297, 1.869], [6.854, 6.757, 7.992], [8.529, 0.931, 6.131], [5.091, 0.482, 5.938], [1.703, 7.767, 4.803], [2.365, 0.134, 8.772], [9.605, 9.877, 1.546], [0.174, 0.427, 4.796], [2.183, 5.236, 4.332], [9.37, 5.987, 1.689], [9.829, 3.16, 6.218], [2.49, 0.977, 5.996], [3.732, 7.857, 3.056], [3.99, 1.974, 7.889], [10.254, 6.265, 4.205], [5.808, 1.338, 1.515], [0.694, 5.108, 10.076], [6.506, 8.991, 4.956], [6.631, 9.557, 2.291], [0.214, 1.275, 7.854], [3.329, 2.48, 1.805], [9.534, 3.433, 8.786], [8.513, 8.962, 8.059], [4.025, 8.71, 5.6], [1.429, 6.832, 2.384], [2.145, 2.682, 9.774], [8.032, 5.534, 9.862], [6.798, 8.195, 9.878], [0.133, 10.163, 9.923]], "Si": [[6.802, 6.512, 9.684], [10.558, 2.866, 7.67], [3.106, 1.523, 9.143], [9.791, 8.376, 7.164], [8.963, 6.264, 3.21], [1.209, 6.423, 4.0], [1.68, 2.189, 2.011], [3.979, 1.631, 6.3], [0.79, 10.531, 8.496], [4.652, 2.186, 0.867], [2.938, 7.081, 1.811], [3.006, 8.592, 4.354], [1.772, 4.25, 9.273], [10.416, 0.321, 0.701], [7.031, 8.405, 8.237], [9.338, 10.505, 5.189], [4.246, 5.065, 0.053], [7.388, 9.036, 3.58], [1.748, 0.689, 4.599], [5.373, 9.526, 5.964], [8.299, 2.539, 5.834], [7.29, 3.807, 3.258]], "Sr": [[0.103, 7.561, 0.359], [4.865, 9.484, 0.728]], "Y": [[8.527, 5.051, 7.638], [7.904, 0.992, 2.029], [3.674, 3.882, 3.721], [9.602, 3.972, 0.499]]}}, "run_times": ["a learned potential's quench at 7 K/ps in LAMMPS, 4 melts to a run, 4 runs (399 to 401 atoms): 3,654 to 3,725 s each on 4 vCPUs (AMD EPYC).", "a learned potential's quench of 6 small cells in LAMMPS (82 atoms): 203 s on 4 vCPUs (AMD EPYC).", "r²SCAN relaxation, 6 runs (80 to 82 atoms): 26 to 73 s each on 16 vCPUs (AMD EPYC).", "r²SCAN single point, 6 runs (80 to 82 atoms): 9 to 19 s each on 16 vCPUs (AMD EPYC, Intel Xeon).", "HSE06 single point, 6 runs (80 to 82 atoms): 19 to 25 s each on 16 vCPUs (AMD EPYC)."]}